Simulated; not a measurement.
{"material": "Fd-3m LaRh₂(110) on F-43m CdSe(110)", "family": "metals on semiconductors and insulators", "design": {"substrate": "CdSe F-43m", "film": "LaRh2", "fit": 1}, "method": "One abrupt interface between two stoichiometric slabs in vacuum, at 0 K, with the film strained to the substrate. Indices are on the axes of each space group's standard setting. Each crystal was relaxed beforehand in r²SCAN+rVV10 in VASP. The learned potential PET-MAD ranked its faces and endings, and with D3 chose the arrangement, and but for magnetic metals and some other magnets set the film's thinning and inner displacements and each slab's far face, which DFT holds as they are. r²SCAN+rVV10 in our DFT code (PAW, 480 eV, dipole correction) relaxed up to 6 Å on each side of the interface, and the same atoms of each slab alone, for up to three pairs of endings. The values are those of the pair with the highest work of separation less the cost of its two cuts, which is the potential's less what the bare slabs gain in DFT. Band edges are those of the unstrained bulk crystals in HSE06, plus any spin–orbit shift from r²SCAN in VASP, lined up by the atoms' potentials in each slab's middle, and followed to the interface along any field there.", "check_against_measurements": {"summary": "The barriers were compared with published measurements on 249 pairs, whatever face was measured and with a pair's two barriers related by its measured gap, and were 0.45 eV off for electrons and 0.53 for holes (root mean square), with the largest misses on wide gaps. Their differences between two substrates under one metal beat predicting none, though for electrons only narrowly without the gaps of over 5 eV, but those between two metals on one substrate didn't: they were 0.44 eV off against 0.38, though 70% of those measured at 0.2 eV or more had the right sign. The works were compared with those of 62 pairs, mostly from liquid drops on ceramics or glass and then raised by 28% (the median by which the solid metals' calculated surface energies exceed their liquids' measured surface tensions), and were 0.76 J/m² too high on average, most of all on nitrides, SiC and diamond, and their differences were worse than predicting none (1.04 against 0.54 J/m²). The dipole is unchecked. Where two metals' barriers were calculated to differ by 0.65 eV or more, the measured difference was typically a third of that, so a ranking of metals is the calculation's, and may not hold in real contacts. The 25 electron barriers that were calculated at 0.6 eV or less, with 1.5 eV or more for holes, were 0.5 eV too low on average. About a fifth of the library was added after this comparison: most of its magnets, ordered alloys and semimetals, every crystal of over 24 atoms, and those with Pr, Nd or a noble gas. Eleven electron barriers with those metals, seven of them Cr's, were then 0.77 eV off, or 0.43 without Cr on BN, which was 2.2 eV too low. Three more were stopped unfinished.", "properties": {"electron barrier": {"bar": "missed, with an error in a change of substrate of 0.63 eV, against a bar of 0.40 and 1.31 for predicting no change", "least_change_taken_as_resolved": "0.65 eV"}, "hole barrier": {"bar": "missed, with an error in a change of substrate of 0.80 eV, against a bar of 0.40 and 1.71 for predicting no change", "least_change_taken_as_resolved": "0.8 eV"}}, "failed": {"a barrier's change between two metals on one substrate": "an error of 0.44 eV, against a bar of 0.40 and 0.38 for predicting no change", "work of separation": "an error in a change of 1.04 J/m², against a bar of 0.45 and 0.54 for predicting no change"}}, "known_limit": "Against measurements of liquid metals on crystals with a gap, this method's works of separation did worse than predicting no change. They are those of ideal, clean faces, and can be many times the measured ones, above all on diamond, SiC and nitrides. Our DFT code often warns that a k-mesh, which is shifted off Γ, lacks the crystal's symmetry. For 107 bulk crystals with that warning, the HSE06 gaps were within 0.1 eV of VASP's. Its effect on the slabs is untested.", "warnings": ["Nothing tests how far the two crystals would react in time, or whether this interface could be grown. Other faces, endings or oxygen contents can give very different values."], "caution": "Some of these results are doubtful; see the notes after them.", "substrate": {"formula": "CdSe", "space_group": "F-43m", "lattice_lengths_A": [6.111, 6.111, 6.111], "face": "(110)", "cells_in_the_ending": 1, "outer_planes_before_relaxing": "CdSe, CdSe at 2.2 Å", "on_the_relaxed_bare_face": "each element's outermost atom lies at a depth of 0.0 Å for Se and 0.7 Å for Cd", "hse06_gap_eV": 1.39, "r2scan_rvv10_gap_without_spin_orbit_coupling_eV": 1.01, "spin_orbit_coupling_included": true, "bare_ionisation_energy_eV": 6.18, "bare_electron_affinity_eV": 4.79}, "film": {"formula": "LaRh2", "space_group": "Fd-3m", "lattice_lengths_A": [7.628, 7.628, 7.628], "face": "(110)", "cells_in_the_ending": 1, "outer_planes_before_relaxing": "Rh, La₂Rh₂ at 1.3 Å, Rh₂ at 2.7 Å (the cut goes through a plane of Rh₂, and leaves it partly filled, with Rh)", "on_the_relaxed_bare_face": "each element's outermost atom lies at a depth of 0.0 Å for La and 0.5 Å for Rh", "note": "The lattice lengths are the unstrained crystal's, and the bare levels the strained film's.", "bare_work_function_eV": 3.14}, "fit": "2 cells of LaRh₂(110) on 3 of CdSe(110), with [001] along [1-1-2], in 79.2 Å² and 126 atoms; the film is strained by −1.9% and −1.9% in the plane and +2.0% along its normal", "values": {"electron_barrier_eV": -0.31, "hole_barrier_eV": 1.7, "work_of_separation_J_per_m2": 1.96, "shortest_distance_across_A": 2.54, "interface_dipole_eV": -1.35}, "standard_errors": {"electron_barrier_eV": 0.31, "hole_barrier_eV": 0.31, "interface_dipole_eV": 0.31}, "definitions": {"electron_barrier_eV": "The substrate's conduction edge less the Fermi level.", "hole_barrier_eV": "The Fermi level less the substrate's valence edge.", "work_of_separation_J_per_m2": "The energy to part the interface into two relaxed slabs, with the film still strained.", "shortest_distance_across_A": "The shortest distance between an atom of the substrate and one of the film.", "interface_dipole_eV": "How far joining raises the film's levels against the substrate's, from where a common vacuum level puts them.", "standard_errors": "Rough allowances for tied endings, a field in a slab, charge in r²SCAN's bands or a semimetal's gap on the k-mesh. They aren't statistical, and leave out the method's own error."}, "search": ["the learned potential PET-MAD, with D3's dispersion, relaxed 32 placings of 3 pairs of endings, and has a work of separation of 1.87 J/m² for this one", "CdSe ends, before relaxing and in one cell of its face, in CdSe, CdSe at 2.2 Å", "LaRh₂ ends, before relaxing and in one cell of its face, in Rh, La₂Rh₂ at 1.3 Å, Rh₂ at 2.7 Å (the cut goes through a plane of Rh₂, and leaves it partly filled, with Rh)"], "other_endings": ["in the same DFT with LaRh₂ ending in Rh₂, La₂Rh₂ at 1.3 Å, Rh₂ at 2.7 Å, which ranks 0.17 J/m² behind: electron barrier −0.11 eV, hole barrier 1.50 eV, dipole −0.82 eV and work of separation 1.82 J/m², with a bare work function of 3.86 eV for LaRh₂ and Rh–Se nearest across (its joined cell's furthest atom, of Cd, moved 3.23 Å; less sure, for charge in r²SCAN's own bands, a negative barrier, a rearranged joined cell and the start of a reaction or of mixing)", "in the same DFT with LaRh₂ ending in La₂Rh₂, Rh₂ at 1.3 Å, La₂Rh₂ at 2.7 Å, which ranks 0.24 J/m² behind: electron barrier −0.24 eV, hole barrier 1.63 eV, dipole −1.58 eV and work of separation 1.74 J/m², with a bare work function of 2.96 eV for LaRh₂ and Rh–Se nearest across (its joined cell's furthest atom, of Cd, moved 1.93 Å; less sure, for charge in r²SCAN's own bands, a negative barrier, a rearranged joined cell and the start of a reaction or of mixing)"], "bonding": "shortest distance across 2.54 Å (Rh–Se, the film's atom first); contacts within 1.17 times their covalent radii and 0.7 Å of both atoms' shortest: Rh–Se 6.3 per nm² at 2.54–2.63 Å, Rh–Cd 12.6 per nm² at 2.69–2.92 Å, La–Se 10.1 per nm² at 3.03–3.19 Å, La–Cd 3.8 per nm² at 3.31–3.45 Å", "structure": {"cell_A": [[4.321, 6.111, 0.0], [-8.642, 6.111, 0.0], [0.0, 0.0, 50.4]], "symbols": "Cd Se Cd Se Cd Se Cd Se Cd Se Cd Se Cd Se Cd Se Cd Se Cd Se Cd Se Cd Se Cd Se Cd Se Cd Se Cd Se Cd Se Cd Se Cd Se Cd Se Cd Se Cd Se Cd Se Cd Se Cd Se Cd Se Cd Se Cd Se Cd Se Cd Se Cd Se Cd Se Cd Se Rh La La Rh Rh Rh Rh La La Rh Rh Rh Rh La La Rh Rh Rh Rh La La Rh Rh Rh Rh La La Rh Rh Rh Rh La La Rh Rh Rh Rh La La Rh Rh Rh Rh La La Rh Rh Rh Rh La La Rh Rh Rh Rh La La Rh Rh Rh", "substrate_atoms": 66, "positions_from_the_learned_potential_A": [[-4.32, 6.59, 7.79], [-2.15, 7.8, 7.06], [-2.16, 9.18, 9.28], [-4.32, 10.71, 9.45], [-4.32, 6.15, 11.61], [-2.16, 7.68, 11.52], [-2.16, 9.17, 13.72], [-4.32, 10.69, 13.72], [-4.32, 6.11, 15.88], [-2.16, 7.64, 15.88], [-2.16, 9.17, 18.04], [-4.32, 10.69, 18.04], [-4.32, 6.11, 20.2], [-2.16, 7.64, 20.2], [-2.16, 9.17, 22.36], [-4.32, 10.69, 22.36], [-4.17, 6.06, 24.52], [-2.12, 7.71, 24.57], [-2.08, 9.61, 26.35], [-4.27, 11.14, 26.59], [-4.94, 6.31, 28.78], [-2.84, 8.6, 28.7], [0.0, 0.48, 7.79], [-6.48, 7.8, 7.06], [2.17, 3.07, 9.28], [0.0, 4.6, 9.45], [0.01, 0.04, 11.61], [-6.48, 7.68, 11.52], [2.16, 3.06, 13.72], [-0.0, 4.58, 13.72], [0.0, 0.0, 15.88], [-6.48, 7.64, 15.88], [2.16, 3.06, 18.04], [-0.0, 4.58, 18.04], [-0.0, 0.0, 20.2], [-6.48, 7.64, 20.2], [2.16, 3.06, 22.36], [-0.0, 4.58, 22.36], [-0.04, 0.26, 24.32], [-6.33, 7.6, 24.51], [2.36, 3.5, 26.19], [-0.16, 3.94, 26.24], [-0.56, 3.85, 28.85], [2.22, 3.26, 30.11], [0.0, 6.59, 7.79], [-2.15, 1.69, 7.06], [-2.16, 3.07, 9.28], [-4.32, 4.6, 9.45], [0.01, 6.15, 11.61], [-2.16, 1.57, 11.52], [-2.16, 3.06, 13.72], [-4.32, 4.58, 13.72], [0.0, 6.11, 15.88], [2.16, 7.64, 15.88], [-2.16, 3.06, 18.04], [-4.32, 4.58, 18.04], [0.0, 6.11, 20.2], [-2.16, 1.53, 20.2], [-2.16, 3.06, 22.36], [-4.32, 4.58, 22.36], [-0.1, 6.01, 24.6], [1.98, 7.61, 24.54], [-2.4, 2.37, 27.03], [-4.08, 4.67, 26.8], [-2.05, 6.29, 29.82], [0.49, 6.57, 28.58], [2.08, 7.58, 43.34], [0.46, 5.29, 42.46], [3.99, 5.69, 42.64], [0.08, 2.43, 42.15], [-2.1, 3.97, 42.15], [2.25, 3.22, 40.95], [-2.08, 1.7, 40.81], [0.56, 0.85, 39.56], [-0.44, 4.01, 39.5], [0.07, 7.02, 39.61], [2.24, 5.49, 39.61], [-2.11, 1.65, 38.12], [2.24, 3.22, 38.16], [0.6, 5.48, 36.79], [3.86, 5.51, 36.79], [0.07, 2.43, 36.79], [-2.09, 3.97, 36.79], [2.19, 3.15, 35.41], [-2.07, 1.69, 35.39], [0.41, 0.61, 33.48], [-0.45, 3.87, 34.05], [0.07, 7.03, 34.04], [2.2, 5.48, 34.12], [-2.09, 1.75, 32.61], [2.22, 3.19, 32.77], [0.85, 5.62, 31.48], [4.22, 6.05, 29.47], [0.1, 2.5, 31.23], [-1.98, 4.06, 31.29], [-2.01, 1.69, 29.77], [-2.24, 10.63, 43.34], [-3.86, 8.35, 42.46], [-0.34, 8.75, 42.64], [-4.24, 5.49, 42.15], [-6.42, 7.03, 42.15], [-2.07, 6.28, 40.95], [-6.4, 4.75, 40.81], [-3.76, 3.9, 39.56], [-4.77, 7.06, 39.5], [-4.25, 10.07, 39.61], [-2.09, 8.55, 39.61], [-6.43, 4.7, 38.12], [-2.08, 6.28, 38.16], [-3.72, 8.53, 36.79], [-0.46, 8.56, 36.79], [-4.25, 5.49, 36.79], [-6.41, 7.02, 36.79], [-2.1, 6.24, 35.41], [-6.41, 4.74, 35.42], [-3.76, 3.87, 33.94], [-4.91, 6.99, 34.09], [-4.25, 10.04, 34.17], [-2.07, 8.56, 34.06], [-6.34, 4.77, 32.72], [-2.08, 6.28, 32.73], [-3.77, 8.72, 31.53], [-0.11, 9.07, 30.46], [-4.22, 5.54, 31.38], [-6.33, 7.07, 31.05], [-2.35, 10.72, 30.05]], "relaxed_positions_A": [[-4.32, 6.59, 7.79], [-2.15, 7.8, 7.06], [-2.16, 9.18, 9.28], [-4.32, 10.71, 9.45], [-4.32, 6.15, 11.61], [-2.16, 7.68, 11.52], [-2.16, 9.17, 13.72], [-4.32, 10.69, 13.72], [-4.32, 6.11, 15.88], [-2.16, 7.64, 15.88], [-2.16, 9.17, 18.04], [-4.32, 10.69, 18.04], [-4.32, 6.11, 20.2], [-2.16, 7.64, 20.2], [-2.16, 9.17, 22.36], [-4.32, 10.69, 22.36], [-4.16, 6.1, 24.51], [-2.1, 7.76, 24.58], [-2.12, 9.72, 26.37], [-4.31, 11.25, 26.67], [-5.11, 6.55, 28.84], [-2.9, 8.6, 28.67], [0.0, 0.48, 7.79], [-6.48, 7.8, 7.06], [2.17, 3.07, 9.28], [0.0, 4.6, 9.45], [0.01, 0.04, 11.61], [-6.48, 7.68, 11.52], [2.16, 3.06, 13.72], [0.0, 4.58, 13.72], [0.0, 0.0, 15.88], [-6.48, 7.64, 15.88], [2.16, 3.06, 18.04], [0.0, 4.58, 18.04], [0.0, 0.0, 20.2], [-6.48, 7.64, 20.2], [2.16, 3.06, 22.36], [0.0, 4.58, 22.36], [-0.0, 0.25, 24.3], [-6.31, 7.63, 24.5], [2.38, 3.54, 26.22], [-0.15, 3.95, 26.23], [-0.51, 3.77, 28.9], [2.25, 3.28, 30.19], [0.0, 6.59, 7.79], [-2.15, 1.69, 7.06], [-2.16, 3.07, 9.28], [-4.32, 4.6, 9.45], [0.01, 6.15, 11.61], [-2.16, 1.57, 11.52], [-2.16, 3.06, 13.72], [-4.32, 4.58, 13.72], [0.0, 6.11, 15.88], [2.16, 7.64, 15.88], [-2.16, 3.06, 18.04], [-4.32, 4.58, 18.04], [0.0, 6.11, 20.2], [-2.16, 1.53, 20.2], [-2.16, 3.06, 22.36], [-4.32, 4.58, 22.36], [-0.09, 6.01, 24.61], [2.0, 7.58, 24.49], [-1.81, 1.82, 27.07], [-4.14, 4.82, 26.84], [-2.1, 6.28, 29.85], [0.48, 6.47, 28.62], [2.04, 7.55, 43.37], [0.42, 5.26, 42.49], [3.95, 5.66, 42.67], [0.04, 2.41, 42.18], [-2.13, 3.95, 42.18], [2.21, 3.2, 40.98], [-2.11, 1.67, 40.84], [0.52, 0.82, 39.59], [-0.48, 3.98, 39.53], [0.03, 6.99, 39.64], [2.2, 5.46, 39.64], [-2.15, 1.62, 38.15], [2.2, 3.19, 38.19], [0.56, 5.45, 36.82], [3.82, 5.48, 36.82], [0.03, 2.41, 36.82], [-2.13, 3.94, 36.82], [2.14, 3.13, 35.46], [-2.11, 1.71, 35.4], [0.44, 0.74, 33.76], [-0.56, 3.88, 34.08], [0.01, 6.96, 34.14], [2.17, 5.45, 34.16], [-2.09, 1.63, 32.59], [2.23, 3.19, 32.82], [0.68, 5.65, 31.54], [4.15, 5.9, 29.76], [0.09, 2.53, 31.33], [-2.09, 3.97, 31.22], [-1.96, 1.61, 29.81], [-2.28, 10.61, 43.37], [-3.9, 8.32, 42.49], [-0.37, 8.72, 42.67], [-4.28, 5.46, 42.18], [-6.46, 7.0, 42.18], [-2.11, 6.25, 40.98], [-6.44, 4.72, 40.84], [-3.8, 3.87, 39.59], [-4.8, 7.04, 39.53], [-4.29, 10.05, 39.64], [-2.12, 8.52, 39.64], [-6.47, 4.68, 38.15], [-2.12, 6.25, 38.19], [-3.76, 8.5, 36.82], [-0.5, 8.54, 36.82], [-4.29, 5.46, 36.82], [-6.45, 6.99, 36.82], [-2.17, 6.18, 35.43], [-6.4, 4.74, 35.43], [-3.92, 3.67, 33.72], [-4.88, 6.93, 34.13], [-4.3, 10.05, 34.18], [-2.15, 8.5, 34.15], [-6.49, 4.82, 32.74], [-2.17, 6.18, 32.76], [-3.69, 8.61, 31.59], [0.09, 9.38, 29.46], [-4.31, 5.46, 31.32], [-6.39, 7.06, 31.22], [-2.32, 10.69, 30.09]], "largest_force_eV_per_A": 0.068}, "notes_on_the_results": {"warnings": ["The Fermi level has reached r²SCAN's own conduction band, whose carriers hold it back, so the barriers are less sure. The edges are read just behind the relaxed atoms.", "A negative barrier's size isn't reliable, since the edges were corrected after the charge had settled, and the k-mesh misses the band's extremum. It means that there is little or no barrier, and that the other is about the gap.", "The joined cell has rearranged, moving an atom of Cd in CdSe by 3.8 Å and an atom of La in LaRh₂ by 2.1 Å, and another search could end elsewhere.", "The crystals have begun to react or mix, and the values include that. These atoms have lost at least half of their shortest bonds to their own crystal, and are bonded to the other: 1 La of LaRh₂ (from Rh to Se).", "Alone, the slab of LaRh₂ has rearranged, moving an atom of La by 2.0 Å. Its bare levels are that slab's, and the work is measured against it."]}, "run_times": ["structure search with the learned potential PET-MAD and D3 (126 atoms): 387 s on 16 vCPUs (AMD EPYC).", "r²SCAN+rVV10 potentials and edges of a bulk crystal in our DFT code (2 atoms): 6 s on 16 vCPUs (Intel Xeon).", "HSE06 band edges of a bulk crystal in our DFT code (2 atoms): 11 s on 16 vCPUs (Intel Xeon).", "r²SCAN+rVV10 relaxation of a slab in our DFT code, 7 runs (60 to 126 atoms): 56 to 839 s each on 16 vCPUs (AMD EPYC).", "r²SCAN+rVV10 single point of a slab in our DFT code, 3 runs (126 atoms): 358 to 564 s each on 60 vCPUs (Intel Xeon).", "r²SCAN+rVV10 single point of a slab in our DFT code, 4 runs (60 to 66 atoms): 89 to 215 s each on 16 vCPUs (AMD EPYC, Intel Xeon)."]}